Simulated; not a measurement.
{"material": "P6₃mc MoN(10-10) on F-43m ZnS(110)", "family": "metals on semiconductors and insulators", "design": {"substrate": "ZnS", "film": "MoN", "fit": 1}, "method": "One abrupt interface between two stoichiometric slabs in vacuum, at 0 K, with the film strained to the substrate. Indices are on the axes of each space group's standard setting. Each crystal was relaxed beforehand in r²SCAN+rVV10 in VASP. The learned potential PET-MAD ranked its faces and endings, and with D3 chose the arrangement, and but for magnetic metals and some other magnets set the film's thinning and inner displacements and each slab's far face, which DFT holds as they are. r²SCAN+rVV10 in our DFT code (PAW, 480 eV, dipole correction) relaxed up to 6 Å on each side of the interface, and the same atoms of each slab alone, for up to three pairs of endings. The values are those of the pair with the highest work of separation less the cost of its two cuts, which is the potential's less what the bare slabs gain in DFT. Band edges are those of the unstrained bulk crystals in HSE06, plus any spin–orbit shift from r²SCAN in VASP, lined up by the atoms' potentials in each slab's middle, and followed to the interface along any field there.", "check_against_measurements": {"summary": "The barriers were compared with published measurements on 249 pairs, whatever face was measured and with a pair's two barriers related by its measured gap, and were 0.45 eV off for electrons and 0.53 for holes (root mean square), with the largest misses on wide gaps. Their differences between two substrates under one metal beat predicting none, though for electrons only narrowly without the gaps of over 5 eV, but those between two metals on one substrate didn't: they were 0.44 eV off against 0.38, though 70% of those measured at 0.2 eV or more had the right sign. The works were compared with those of 62 pairs, mostly from liquid drops on ceramics or glass and then raised by 28% (the median by which the solid metals' calculated surface energies exceed their liquids' measured surface tensions), and were 0.76 J/m² too high on average, most of all on nitrides, SiC and diamond, and their differences were worse than predicting none (1.04 against 0.54 J/m²). The dipole is unchecked. Where two metals' barriers were calculated to differ by 0.65 eV or more, the measured difference was typically a third of that, so a ranking of metals is the calculation's, and may not hold in real contacts. The 25 electron barriers that were calculated at 0.6 eV or less, with 1.5 eV or more for holes, were 0.5 eV too low on average. About a fifth of the library was added after this comparison: most of its magnets, ordered alloys and semimetals, every crystal of over 24 atoms, and those with Pr, Nd or a noble gas. Eleven electron barriers with those metals, seven of them Cr's, were then 0.77 eV off, or 0.43 without Cr on BN, which was 2.2 eV too low. Three more were stopped unfinished.", "properties": {"electron barrier": {"bar": "missed, with an error in a change of substrate of 0.63 eV, against a bar of 0.40 and 1.31 for predicting no change", "least_change_taken_as_resolved": "0.65 eV"}, "hole barrier": {"bar": "missed, with an error in a change of substrate of 0.80 eV, against a bar of 0.40 and 1.71 for predicting no change", "least_change_taken_as_resolved": "0.8 eV"}}, "failed": {"a barrier's change between two metals on one substrate": "an error of 0.44 eV, against a bar of 0.40 and 0.38 for predicting no change", "work of separation": "an error in a change of 1.04 J/m², against a bar of 0.45 and 0.54 for predicting no change"}}, "known_limit": "Against measurements of liquid metals on crystals with a gap, this method's works of separation did worse than predicting no change. They are those of ideal, clean faces, and can be many times the measured ones, above all on diamond, SiC and nitrides. Our DFT code often warns that a k-mesh, which is shifted off Γ, lacks the crystal's symmetry. For 107 bulk crystals with that warning, the HSE06 gaps were within 0.1 eV of VASP's. Its effect on the slabs is untested.", "warnings": ["Nothing tests how far the two crystals would react in time, or whether this interface could be grown. Other faces, endings or oxygen contents can give very different values."], "caution": "Some of these results are doubtful; see the notes after them.", "substrate": {"formula": "ZnS", "space_group": "F-43m", "lattice_lengths_A": [5.37, 5.37, 5.37], "face": "(110)", "cells_in_the_ending": 1, "outer_planes_before_relaxing": "ZnS, ZnS at 1.9 Å", "on_the_relaxed_bare_face": "each element's outermost atom lies at a depth of 0.0 Å for S and 0.6 Å for Zn", "hse06_gap_eV": 3.4, "r2scan_rvv10_gap_without_spin_orbit_coupling_eV": 2.7, "spin_orbit_coupling_included": true, "bare_ionisation_energy_eV": 6.79, "bare_electron_affinity_eV": 3.39}, "film": {"formula": "MoN", "space_group": "P6_3mc", "lattice_lengths_A": [5.733, 5.733, 5.637], "face": "(10-10)", "cells_in_the_ending": 1, "outer_planes_before_relaxing": "N₂, Mo₄ at 0.8 Å, N₂ at 1.7 Å, N₂ at 2.5 Å", "on_the_relaxed_bare_face": "each element's outermost atom lies at a depth of 0.0 Å for N and 0.7 Å for Mo", "note": "The lattice lengths are the unstrained crystal's, and the bare levels the strained film's.", "bare_work_function_eV": 4.86}, "fit": "2 cells of MoN(10-10) on 3 of ZnS(110), with [0001] along [001], in 61.2 Å² and 156 atoms; the film is strained by −0.7% and −4.7% in the plane and +3.7% along its normal", "values": {"electron_barrier_eV": 0.82, "hole_barrier_eV": 2.58, "work_of_separation_J_per_m2": 1.65, "shortest_distance_across_A": 1.95, "interface_dipole_eV": 0.65}, "standard_errors": {"interface_dipole_eV": 0.01}, "definitions": {"electron_barrier_eV": "The substrate's conduction edge less the Fermi level.", "hole_barrier_eV": "The Fermi level less the substrate's valence edge.", "work_of_separation_J_per_m2": "The energy to part the interface into two relaxed slabs, with the film still strained.", "shortest_distance_across_A": "The shortest distance between an atom of the substrate and one of the film.", "interface_dipole_eV": "How far joining raises the film's levels against the substrate's, from where a common vacuum level puts them.", "standard_errors": "Rough allowances for tied endings, a field in a slab, charge in r²SCAN's bands or a semimetal's gap on the k-mesh. They aren't statistical, and leave out the method's own error."}, "search": ["the learned potential PET-MAD, with D3's dispersion, relaxed 32 placings of 2 pairs of endings, and has a work of separation of 1.76 J/m² for this one", "ZnS ends, before relaxing and in one cell of its face, in ZnS, ZnS at 1.9 Å", "MoN ends, before relaxing and in one cell of its face, in N₂, Mo₄ at 0.8 Å, N₂ at 1.7 Å, N₂ at 2.5 Å"], "other_endings": ["in the same DFT with MoN ending in another arrangement of the same planes, which ranks 0.00 J/m² behind: electron barrier 0.81 eV, hole barrier 2.59 eV, dipole +0.66 eV and work of separation 1.65 J/m², with a bare work function of 4.87 eV for MoN and N–Zn nearest across (its joined cell's furthest atom, of Zn, moved 0.61 Å; less sure, for a slab that may have changed form)", "another pair of endings ties with the first, in this ranking or in the potential's alone, so its values could have come first"], "bonding": "shortest distance across 1.95 Å (N–Zn, the film's atom first); contacts within 1.17 times their covalent radii and 0.7 Å of both atoms' shortest: N–Zn 4.9 per nm² at 1.95–2.00 Å, Mo–S 9.8 per nm² at 2.55–2.97 Å", "structure": {"cell_A": [[0.0, 5.37, 0.0], [-11.392, 0.0, 0.0], [0.0, 0.0, 48.0]], "symbols": "Zn S Zn S Zn S Zn S Zn S Zn S Zn S Zn S Zn S Zn S Zn S Zn S Zn S Zn S Zn S Zn S Zn S Zn S Zn S Zn S Zn S Zn S Zn S Zn S Zn S Zn S Zn S Zn S Zn S Zn S N N Mo Mo Mo Mo N N N N Mo Mo Mo Mo N N N N Mo Mo Mo Mo N N N N Mo Mo Mo Mo N N N N Mo Mo Mo Mo N N N N Mo Mo Mo Mo N N N N Mo Mo Mo Mo N N N N Mo Mo Mo Mo N N N N Mo Mo Mo Mo N N N N Mo Mo Mo Mo N N N N Mo Mo Mo Mo N N N N Mo Mo Mo Mo N N", "substrate_atoms": 60, "positions_from_the_learned_potential_A": [[-5.7, 3.07, 8.02], [-3.8, 4.12, 7.46], [-7.59, 5.37, 9.4], [-5.7, 1.34, 9.5], [-5.7, 2.7, 11.41], [-7.59, 4.05, 11.36], [-3.8, 5.37, 13.28], [-5.7, 1.34, 13.28], [-5.7, 2.69, 15.18], [-3.8, 4.03, 15.18], [-7.6, 0.0, 17.07], [-5.7, 1.34, 17.07], [-5.7, 2.69, 18.97], [-7.6, 4.03, 18.97], [-7.59, 0.04, 20.8], [-5.68, 1.34, 20.88], [-5.71, 2.71, 22.72], [-7.58, 4.04, 22.67], [-7.44, 5.26, 24.55], [-5.75, 1.49, 24.74], [-1.9, 3.07, 8.02], [-0.0, 4.12, 7.46], [-3.8, 5.37, 9.4], [-1.9, 1.34, 9.5], [-1.9, 2.7, 11.41], [-3.8, 4.05, 11.36], [-0.0, 5.37, 13.28], [-1.9, 1.34, 13.28], [-1.9, 2.69, 15.18], [-0.0, 4.03, 15.18], [-3.8, 0.0, 17.07], [-1.9, 1.34, 17.07], [-1.9, 2.69, 18.97], [-3.8, 4.03, 18.97], [-3.77, 0.02, 20.83], [-1.88, 1.37, 20.95], [-1.95, 2.66, 22.9], [-3.81, 4.02, 22.7], [-3.98, 5.36, 24.49], [-2.21, 1.45, 24.9], [-9.5, 3.07, 8.02], [-7.6, 4.12, 7.46], [-11.39, 5.37, 9.4], [-9.49, 1.34, 9.5], [-9.49, 2.7, 11.41], [-11.39, 4.05, 11.36], [-7.6, 5.37, 13.28], [-9.49, 1.34, 13.28], [-9.49, 2.69, 15.18], [-7.6, 4.03, 15.18], [0.0, 0.0, 17.07], [-9.49, 1.34, 17.07], [-9.49, 2.69, 18.97], [0.0, 4.03, 18.97], [-0.02, 5.35, 20.87], [-9.52, 1.33, 20.89], [-9.46, 2.71, 22.73], [-0.02, 4.01, 22.82], [-10.83, 5.21, 24.62], [-9.18, 1.5, 24.72], [-0.1, 1.23, 40.54], [-8.65, 1.45, 40.52], [-1.39, 2.66, 39.92], [-10.21, 2.65, 39.85], [-9.97, 0.05, 39.7], [-1.63, 0.03, 39.71], [-0.11, 4.07, 38.95], [-8.65, 3.96, 38.95], [-10.09, 1.48, 38.14], [-1.52, 1.59, 38.15], [-8.6, 0.09, 37.44], [-0.18, 0.09, 37.41], [-0.06, 2.8, 37.12], [-8.71, 2.79, 37.12], [-10.07, 4.27, 36.39], [-1.54, 4.2, 36.38], [-8.65, 1.3, 35.62], [-0.12, 1.32, 35.57], [-10.04, 2.75, 34.87], [-1.58, 2.73, 34.88], [-1.58, 0.05, 34.54], [-10.04, 0.06, 34.55], [-8.66, 3.97, 33.79], [-0.12, 4.0, 33.85], [-7.24, 1.51, 33.03], [-10.06, 1.59, 33.02], [-0.05, 0.11, 32.31], [-8.7, 0.11, 32.27], [-8.59, 2.8, 31.95], [-0.16, 2.79, 31.99], [-7.22, 4.27, 31.24], [-10.07, 4.18, 31.26], [-0.11, 1.28, 30.47], [-8.64, 1.34, 30.45], [-1.49, 2.76, 29.74], [-10.13, 2.73, 29.69], [-10.01, 0.06, 29.47], [-1.61, 0.08, 29.47], [-0.1, 4.06, 28.78], [-8.64, 3.98, 28.7], [-10.07, 1.43, 27.89], [-1.55, 1.58, 27.94], [-8.59, 0.07, 27.18], [-0.23, 0.1, 27.27], [-11.37, 2.87, 27.09], [-8.85, 2.83, 26.89], [-10.15, 4.31, 26.24], [-1.47, 4.09, 26.36], [-5.8, 1.23, 40.54], [-2.96, 1.45, 40.52], [-7.09, 2.66, 39.92], [-4.52, 2.65, 39.85], [-4.28, 0.05, 39.7], [-7.32, 0.03, 39.71], [-5.8, 4.07, 38.95], [-2.96, 3.96, 38.95], [-4.4, 1.48, 38.14], [-7.22, 1.59, 38.15], [-2.9, 0.09, 37.44], [-5.87, 0.09, 37.41], [-5.75, 2.8, 37.12], [-3.01, 2.79, 37.12], [-4.38, 4.27, 36.39], [-7.24, 4.2, 36.38], [-2.96, 1.3, 35.62], [-5.82, 1.32, 35.57], [-4.34, 2.75, 34.87], [-7.28, 2.73, 34.88], [-7.28, 0.05, 34.54], [-4.35, 0.06, 34.55], [-2.96, 3.97, 33.79], [-5.82, 4.0, 33.85], [-1.55, 1.51, 33.03], [-4.36, 1.59, 33.02], [-5.74, 0.11, 32.31], [-3.01, 0.11, 32.27], [-2.9, 2.8, 31.95], [-5.85, 2.79, 31.99], [-1.53, 4.26, 31.27], [-4.38, 4.19, 31.23], [-5.8, 1.28, 30.46], [-2.98, 1.34, 30.45], [-7.17, 2.75, 29.71], [-4.46, 2.74, 29.68], [-4.35, 0.08, 29.41], [-7.26, 0.09, 29.41], [-5.81, 4.05, 28.67], [-2.98, 3.97, 28.69], [-4.37, 1.45, 27.83], [-7.23, 1.59, 27.82], [-2.82, 0.08, 27.16], [-5.91, 0.08, 27.13], [-5.63, 2.85, 26.88], [-3.06, 2.82, 26.87], [-4.34, 4.31, 26.16], [-7.27, 4.1, 26.19]], "relaxed_positions_A": [[-5.7, 3.07, 8.02], [-3.8, 4.12, 7.46], [-7.59, 5.37, 9.4], [-5.7, 1.34, 9.5], [-5.7, 2.7, 11.41], [-7.59, 4.05, 11.36], [-3.8, 5.37, 13.28], [-5.7, 1.34, 13.28], [-5.7, 2.69, 15.18], [-3.8, 4.03, 15.18], [-7.6, 0.0, 17.07], [-5.7, 1.34, 17.07], [-5.7, 2.69, 18.97], [-7.6, 4.03, 18.97], [-7.59, 0.04, 20.82], [-5.69, 1.34, 20.86], [-5.71, 2.7, 22.74], [-7.59, 4.04, 22.67], [-7.44, 5.26, 24.58], [-5.73, 1.48, 24.72], [-1.9, 3.07, 8.02], [-0.0, 4.12, 7.46], [-3.8, 5.37, 9.4], [-1.9, 1.34, 9.5], [-1.9, 2.7, 11.41], [-3.8, 4.05, 11.36], [0.0, 5.37, 13.28], [-1.9, 1.34, 13.28], [-1.9, 2.69, 15.18], [0.0, 4.03, 15.18], [-3.8, 0.0, 17.07], [-1.9, 1.34, 17.07], [-1.9, 2.69, 18.97], [-3.8, 4.03, 18.97], [-3.77, 0.03, 20.84], [-1.89, 1.38, 20.94], [-1.96, 2.64, 22.96], [-3.81, 4.01, 22.68], [-3.95, 5.32, 24.51], [-2.18, 1.43, 24.93], [-9.5, 3.07, 8.02], [-7.6, 4.12, 7.46], [-11.39, 5.37, 9.4], [-9.49, 1.34, 9.5], [-9.49, 2.7, 11.41], [-11.39, 4.05, 11.36], [-7.6, 5.37, 13.28], [-9.49, 1.34, 13.28], [-9.49, 2.69, 15.18], [-7.6, 4.03, 15.18], [0.0, 0.0, 17.07], [-9.49, 1.34, 17.07], [-9.49, 2.69, 18.97], [0.0, 4.03, 18.97], [-0.03, 5.37, 20.88], [-9.51, 1.34, 20.87], [-9.46, 2.69, 22.76], [-0.02, 3.99, 22.77], [-10.83, 5.11, 24.62], [-9.26, 1.48, 24.73], [-0.12, 1.23, 40.6], [-8.67, 1.45, 40.58], [-1.41, 2.66, 39.98], [-10.23, 2.65, 39.91], [-9.99, 0.05, 39.76], [-1.64, 0.03, 39.78], [-0.12, 4.07, 39.02], [-8.67, 3.96, 39.01], [-10.11, 1.48, 38.2], [-1.54, 1.59, 38.22], [-8.61, 0.09, 37.5], [-0.19, 0.09, 37.47], [-0.07, 2.8, 37.19], [-8.72, 2.79, 37.19], [-10.09, 4.27, 36.45], [-1.56, 4.2, 36.44], [-8.67, 1.3, 35.68], [-0.13, 1.32, 35.63], [-10.05, 2.75, 34.93], [-1.59, 2.74, 34.94], [-1.6, 0.05, 34.6], [-10.06, 0.06, 34.61], [-8.67, 3.98, 33.85], [-0.13, 4.0, 33.91], [-7.26, 1.51, 33.09], [-10.07, 1.59, 33.09], [-0.06, 0.11, 32.37], [-8.72, 0.11, 32.34], [-8.61, 2.8, 32.02], [-0.17, 2.79, 32.05], [-7.24, 4.26, 31.31], [-10.09, 4.18, 31.34], [-0.11, 1.29, 30.53], [-8.64, 1.36, 30.52], [-1.46, 2.75, 29.79], [-10.15, 2.75, 29.8], [-9.98, 0.07, 29.52], [-1.63, 0.08, 29.52], [-0.09, 4.05, 28.81], [-8.64, 3.96, 28.77], [-10.06, 1.44, 27.97], [-1.55, 1.57, 27.97], [-8.58, 0.06, 27.26], [-0.23, 0.08, 27.33], [-11.35, 2.84, 27.11], [-8.85, 2.81, 26.94], [-10.15, 4.3, 26.26], [-1.47, 4.09, 26.41], [-5.81, 1.23, 40.6], [-2.97, 1.45, 40.58], [-7.1, 2.66, 39.98], [-4.53, 2.65, 39.91], [-4.29, 0.05, 39.76], [-7.34, 0.03, 39.78], [-5.82, 4.07, 39.02], [-2.97, 3.96, 39.01], [-4.41, 1.48, 38.2], [-7.23, 1.59, 38.22], [-2.92, 0.09, 37.5], [-5.89, 0.09, 37.47], [-5.77, 2.8, 37.19], [-3.03, 2.79, 37.19], [-4.39, 4.27, 36.45], [-7.25, 4.2, 36.44], [-2.97, 1.3, 35.68], [-5.83, 1.32, 35.63], [-4.36, 2.75, 34.93], [-7.29, 2.74, 34.94], [-7.29, 0.05, 34.6], [-4.36, 0.06, 34.61], [-2.97, 3.98, 33.85], [-5.83, 4.0, 33.91], [-1.56, 1.51, 33.09], [-4.38, 1.59, 33.09], [-5.76, 0.11, 32.37], [-3.02, 0.11, 32.34], [-2.91, 2.8, 32.02], [-5.87, 2.79, 32.05], [-1.54, 4.25, 31.33], [-4.4, 4.19, 31.31], [-5.81, 1.29, 30.52], [-2.97, 1.36, 30.52], [-7.15, 2.76, 29.77], [-4.46, 2.76, 29.79], [-4.32, 0.08, 29.46], [-7.28, 0.09, 29.46], [-5.79, 4.04, 28.74], [-2.98, 3.97, 28.77], [-4.37, 1.46, 27.91], [-7.22, 1.56, 27.87], [-2.84, 0.06, 27.24], [-5.87, 0.06, 27.23], [-5.6, 2.82, 26.9], [-3.09, 2.79, 26.94], [-4.32, 4.32, 26.17], [-7.26, 4.14, 26.23]], "largest_force_eV_per_A": 0.066}, "notes_on_the_results": {"warnings": ["In the joined cell, through much of the slab of MoN, some distances between neighbours have changed by about 0.3 Å beyond any strain, so it may no longer have the structure that is named."]}, "run_times": ["structure search with the learned potential PET-MAD and D3 (156 atoms): 263 s on 16 vCPUs (AMD EPYC).", "r²SCAN+rVV10 potentials and edges of a bulk crystal in our DFT code (2 atoms): 4 s on 16 vCPUs (AMD EPYC).", "HSE06 band edges of a bulk crystal in our DFT code (2 atoms): 9 s on 16 vCPUs (Intel Xeon).", "r²SCAN+rVV10 relaxation of a slab in our DFT code, 5 runs (60 to 156 atoms): 21 to 1,115 s each on 16 vCPUs (AMD EPYC, Intel Xeon).", "r²SCAN+rVV10 single point of a slab in our DFT code, 2 runs (156 atoms): 191 to 527 s each on 60 vCPUs (Intel Xeon).", "r²SCAN+rVV10 single point of a slab in our DFT code, 3 runs (60 to 96 atoms): 86 to 291 s each on 16 vCPUs (Intel Xeon)."]}